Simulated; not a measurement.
{"material": "Cmcm ScGe₂(001) on P4/mmm K₂PdCl₄(111)", "family": "metals on semiconductors and insulators", "design": {"substrate": "K2PdCl4", "film": "ScGe2", "fit": 1}, "method": "One abrupt interface between two stoichiometric slabs in vacuum, at 0 K, with the film strained to the substrate. Indices are on the axes of each space group's standard setting. Each crystal was relaxed beforehand in r²SCAN+rVV10 in VASP. The learned potential PET-MAD ranked its faces and endings, and with D3 chose the arrangement, and but for magnetic metals and some other magnets set the film's thinning and inner displacements and each slab's far face, which DFT holds as they are. r²SCAN+rVV10 in our DFT code (PAW, 480 eV, dipole correction) relaxed up to 6 Å on each side of the interface, and the same atoms of each slab alone, for up to three pairs of endings. The values are those of the pair with the highest work of separation less the cost of its two cuts, which is the potential's less what the bare slabs gain in DFT. Band edges are those of the unstrained bulk crystals in HSE06, plus any spin–orbit shift from r²SCAN in VASP, lined up by the atoms' potentials in each slab's middle, and followed to the interface along any field there.", "check_against_measurements": {"summary": "The barriers were compared with published measurements on 249 pairs, whatever face was measured and with a pair's two barriers related by its measured gap, and were 0.45 eV off for electrons and 0.53 for holes (root mean square), with the largest misses on wide gaps. Their differences between two substrates under one metal beat predicting none, though for electrons only narrowly without the gaps of over 5 eV, but those between two metals on one substrate didn't: they were 0.44 eV off against 0.38, though 70% of those measured at 0.2 eV or more had the right sign. The works were compared with those of 62 pairs, mostly from liquid drops on ceramics or glass and then raised by 28% (the median by which the solid metals' calculated surface energies exceed their liquids' measured surface tensions), and were 0.76 J/m² too high on average, most of all on nitrides, SiC and diamond, and their differences were worse than predicting none (1.04 against 0.54 J/m²). The dipole is unchecked. Where two metals' barriers were calculated to differ by 0.65 eV or more, the measured difference was typically a third of that, so a ranking of metals is the calculation's, and may not hold in real contacts. The 25 electron barriers that were calculated at 0.6 eV or less, with 1.5 eV or more for holes, were 0.5 eV too low on average. About a fifth of the library was added after this comparison: most of its magnets, ordered alloys and semimetals, every crystal of over 24 atoms, and those with Pr, Nd or a noble gas. Eleven electron barriers with those metals, seven of them Cr's, were then 0.77 eV off, or 0.43 without Cr on BN, which was 2.2 eV too low. Three more were stopped unfinished.", "properties": {"electron barrier": {"bar": "missed, with an error in a change of substrate of 0.63 eV, against a bar of 0.40 and 1.31 for predicting no change", "least_change_taken_as_resolved": "0.65 eV"}, "hole barrier": {"bar": "missed, with an error in a change of substrate of 0.80 eV, against a bar of 0.40 and 1.71 for predicting no change", "least_change_taken_as_resolved": "0.8 eV"}}, "failed": {"a barrier's change between two metals on one substrate": "an error of 0.44 eV, against a bar of 0.40 and 0.38 for predicting no change", "work of separation": "an error in a change of 1.04 J/m², against a bar of 0.45 and 0.54 for predicting no change"}}, "known_limit": "Against measurements of liquid metals on crystals with a gap, this method's works of separation did worse than predicting no change. They are those of ideal, clean faces, and can be many times the measured ones, above all on diamond, SiC and nitrides.", "warnings": ["Nothing tests how far the two crystals would react in time, or whether this interface could be grown. Other faces, endings or oxygen contents can give very different values."], "caution": "Some of these results are doubtful; see the notes after them.", "substrate": {"formula": "K2PdCl4", "space_group": "P4/mmm", "lattice_lengths_A": [7.004, 7.004, 4.011], "face": "(111)", "cells_in_the_ending": 1, "outer_planes_before_relaxing": "Cl, K₂PdCl₂ at 1.5 Å, Cl₂ at 3.0 Å (the cut goes through a plane of Cl₂, and leaves it partly filled, with Cl)", "on_the_relaxed_bare_face": "each element's outermost atom lies at a depth of 0.0 Å for Cl, 1.4 Å for Pd and 1.5 Å for K", "hse06_gap_eV": 3.05, "r2scan_rvv10_gap_without_spin_orbit_coupling_eV": 1.65, "spin_orbit_coupling_included": true, "bare_ionisation_energy_eV": 7.29, "bare_electron_affinity_eV": 4.25}, "film": {"formula": "ScGe2", "space_group": "Cmcm", "lattice_lengths_A": [3.868, 14.955, 3.777], "face": "(001)", "cells_in_the_ending": 1, "outer_planes_before_relaxing": "ScGe₂, ScGe₂ at 1.9 Å", "on_the_relaxed_bare_face": "each element's outermost atom lies at a depth of 0.0 Å for Ge and 0.3 Å for Sc", "note": "The lattice lengths are the unstrained crystal's, and the bare levels the strained film's.", "bare_work_function_eV": 4.05}, "fit": "2 cells of ScGe₂(001) on 1 of K₂PdCl₄(111), with [1-10] along [01-1], in 63.1 Å² and 84 atoms; the film is strained by +4.7% and +4.3% in the plane and −2.2% along its normal", "values": {"electron_barrier_eV": 1.6, "hole_barrier_eV": 1.45, "work_of_separation_J_per_m2": 1.13, "shortest_distance_across_A": 2.35, "interface_dipole_eV": -1.79}, "standard_errors": {}, "definitions": {"electron_barrier_eV": "The substrate's conduction edge less the Fermi level.", "hole_barrier_eV": "The Fermi level less the substrate's valence edge.", "work_of_separation_J_per_m2": "The energy to part the interface into two relaxed slabs, with the film still strained.", "shortest_distance_across_A": "The shortest distance between an atom of the substrate and one of the film.", "interface_dipole_eV": "How far joining raises the film's levels against the substrate's, from where a common vacuum level puts them."}, "search": ["the learned potential PET-MAD, with D3's dispersion, relaxed 32 placings, and has a work of separation of 1.21 J/m² for this one", "K₂PdCl₄ ends, before relaxing and in one cell of its face, in Cl, K₂PdCl₂ at 1.5 Å, Cl₂ at 3.0 Å (the cut goes through a plane of Cl₂, and leaves it partly filled, with Cl)", "ScGe₂ ends, before relaxing and in one cell of its face, in ScGe₂, ScGe₂ at 1.9 Å"], "other_endings": [], "bonding": "shortest distance across 2.35 Å (Sc–Cl, the film's atom first); contacts within 1.17 times their covalent radii and 0.7 Å of both atoms' shortest: Sc–Cl 3.2 per nm² at 2.35–2.36 Å, Ge–Pd 4.8 per nm² at 2.42–2.49 Å, Sc–Pd 1.6 per nm² at 2.90 Å, Ge–K 1.6 per nm² at 3.61 Å", "structure": {"cell_A": [[8.071, 0.0, 0.0], [-1.993, 7.821, 0.0], [0.0, 0.0, 44.8]], "symbols": "Cl K K Pd Cl Cl Cl Cl K K Pd Cl Cl Cl Cl K K Pd Cl Cl Cl Cl K K Pd Cl Cl Cl Cl K K Pd Cl Cl Cl Cl K K Pd Cl Cl Cl Sc Ge Ge Sc Ge Ge Sc Ge Ge Sc Ge Ge Sc Ge Ge Sc Ge Ge Sc Ge Ge Sc Ge Ge Sc Ge Ge Sc Ge Ge Sc Ge Ge Sc Ge Ge Sc Ge Ge Sc Ge Ge", "substrate_atoms": 42, "positions_from_the_learned_potential_A": [[6.5, 1.22, 6.66], [4.03, 0.14, 8.13], [6.93, 3.88, 8.13], [7.95, 0.09, 8.06], [1.33, 1.9, 8.05], [4.55, 6.06, 8.06], [-0.6, 6.74, 9.4], [4.53, 2.75, 9.8], [1.92, 1.6, 11.2], [5.0, 5.56, 11.2], [5.97, 1.63, 11.23], [-0.67, 3.46, 11.22], [2.56, 7.62, 11.22], [7.4, 0.52, 12.67], [2.57, 4.28, 12.88], [-0.05, 3.17, 14.33], [2.99, 7.09, 14.33], [3.99, 3.17, 14.33], [5.41, 5.0, 14.33], [2.57, 1.35, 14.33], [5.41, 2.07, 15.79], [0.57, 5.83, 15.99], [6.03, 4.72, 17.45], [2.99, 0.81, 17.45], [1.99, 4.72, 17.45], [3.41, 6.55, 17.45], [0.57, 2.9, 17.45], [3.41, 3.62, 18.91], [-1.42, 7.38, 19.11], [4.15, 6.26, 20.68], [0.97, 2.33, 20.56], [0.07, 6.25, 20.49], [3.47, 0.29, 20.44], [6.69, 4.42, 20.56], [1.54, 5.15, 21.9], [6.97, 1.08, 23.27], [4.11, 0.46, 23.3], [-0.86, 4.05, 23.57], [4.31, 7.45, 25.65], [2.08, 2.53, 24.48], [4.59, 5.62, 23.99], [0.07, 6.71, 24.69], [0.89, 6.67, 37.8], [3.38, 5.22, 38.14], [0.35, 0.28, 37.68], [3.89, 7.44, 36.14], [3.17, 1.0, 36.01], [-1.51, 6.05, 36.15], [0.79, 6.64, 34.18], [3.81, 5.33, 34.17], [0.12, 0.2, 34.14], [3.99, 7.46, 32.36], [3.06, 0.97, 32.36], [-1.43, 6.07, 32.36], [0.8, 6.68, 30.51], [3.82, 5.33, 30.61], [0.15, 0.24, 30.53], [3.94, 7.33, 28.7], [3.38, 1.07, 28.34], [-1.48, 6.02, 28.57], [0.86, 6.5, 26.91], [3.44, 5.22, 26.6], [0.24, 0.27, 26.97], [1.89, 2.76, 37.8], [4.37, 1.31, 38.14], [-0.65, 4.19, 37.68], [4.89, 3.53, 36.14], [2.17, 4.91, 36.01], [-0.51, 2.14, 36.15], [1.79, 2.73, 34.18], [4.8, 1.42, 34.17], [-0.88, 4.12, 34.14], [4.99, 3.55, 32.36], [2.07, 4.88, 32.36], [-0.43, 2.15, 32.36], [1.86, 2.72, 30.49], [4.66, 1.38, 30.47], [-0.84, 4.12, 30.55], [4.87, 3.64, 28.64], [2.19, 4.96, 28.78], [-0.45, 2.14, 28.64], [1.82, 2.91, 26.81], [5.56, 1.67, 26.76], [-0.85, 4.03, 27.0]], "relaxed_positions_A": [[6.5, 1.22, 6.66], [4.03, 0.14, 8.13], [6.93, 3.88, 8.13], [7.95, 0.09, 8.06], [1.33, 1.9, 8.05], [4.55, 6.06, 8.06], [-0.6, 6.74, 9.4], [4.53, 2.75, 9.8], [1.92, 1.6, 11.2], [5.0, 5.56, 11.2], [5.97, 1.63, 11.23], [-0.67, 3.46, 11.22], [2.56, 7.62, 11.22], [7.4, 0.52, 12.67], [2.57, 4.28, 12.88], [-0.05, 3.17, 14.33], [2.99, 7.09, 14.33], [3.99, 3.17, 14.33], [5.41, 5.0, 14.33], [2.57, 1.35, 14.33], [5.41, 2.07, 15.79], [0.57, 5.83, 15.99], [6.03, 4.72, 17.45], [2.99, 0.81, 17.45], [1.99, 4.72, 17.45], [3.41, 6.55, 17.45], [0.57, 2.9, 17.45], [3.41, 3.62, 18.91], [-1.42, 7.38, 19.11], [4.2, 6.41, 20.72], [0.97, 2.34, 20.52], [0.08, 6.27, 20.47], [3.47, 0.3, 20.45], [6.71, 4.47, 20.52], [1.56, 5.17, 21.87], [6.95, 1.27, 22.42], [4.27, 0.51, 23.31], [-0.88, 4.04, 23.51], [4.18, 7.25, 25.97], [2.01, 2.5, 24.52], [4.68, 5.86, 24.03], [0.2, 6.69, 24.72], [0.84, 6.58, 37.93], [3.32, 5.13, 38.26], [0.3, 0.19, 37.81], [3.84, 7.35, 36.27], [3.12, 0.91, 36.14], [-1.56, 5.97, 36.28], [0.74, 6.55, 34.31], [3.76, 5.25, 34.3], [0.07, 0.12, 34.27], [3.94, 7.38, 32.49], [3.01, 0.88, 32.49], [-1.48, 5.98, 32.48], [0.75, 6.59, 30.63], [3.69, 5.23, 30.71], [0.13, 0.14, 30.7], [3.91, 7.25, 28.86], [3.33, 0.99, 28.45], [-1.5, 6.05, 28.62], [0.87, 6.44, 26.95], [3.32, 5.06, 26.78], [0.2, 0.25, 26.96], [1.84, 2.67, 37.93], [4.32, 1.22, 38.26], [-0.7, 4.11, 37.81], [4.84, 3.44, 36.27], [2.12, 4.82, 36.14], [-0.56, 2.06, 36.28], [1.74, 2.64, 34.31], [4.75, 1.34, 34.3], [-0.93, 4.03, 34.27], [4.94, 3.47, 32.49], [2.02, 4.79, 32.49], [-0.48, 2.07, 32.48], [1.81, 2.62, 30.61], [4.61, 1.32, 30.6], [-0.89, 3.99, 30.69], [4.84, 3.58, 28.75], [2.04, 4.83, 28.88], [-0.53, 2.05, 28.74], [1.73, 2.79, 26.84], [5.49, 1.55, 26.89], [-0.89, 4.0, 27.13]], "largest_force_eV_per_A": 0.039}, "notes_on_the_results": {"warnings": ["K₂PdCl₄'s bare levels, and so the dipole, are those of its partly filled plane, and may be far from a real surface's. So may the line-up, where the crystals hardly bond.", "The joined cell has rearranged, moving an atom of Pd in K₂PdCl₄ by 3.0 Å, and another search could end elsewhere.", "The crystals have begun to react or mix, and the values include that. These atoms have lost at least half of their shortest bonds to their own crystal, and are bonded to the other: 1 Pd of K₂PdCl₄ (from Cl to Ge) and 2 Cl of K₂PdCl₄ (from Pd to Sc).", "Alone, the slab of ScGe₂ has rearranged, moving an atom of Ge by 1.4 Å, much as in the joined cell. Its bare levels are that slab's, and the work is measured against it."]}, "run_times": ["structure search with the learned potential PET-MAD and D3 (84 atoms): 198 s on 16 vCPUs (AMD EPYC).", "r²SCAN+rVV10 potentials and edges of a bulk crystal in our DFT code (7 atoms): 6 s on 16 vCPUs (Intel Xeon).", "HSE06 band edges of a bulk crystal in our DFT code (7 atoms): 6 s on 16 vCPUs (AMD EPYC).", "r²SCAN+rVV10 relaxation of a slab in our DFT code, 3 runs (42 to 84 atoms): 18 to 509 s each on 16 vCPUs (AMD EPYC, Intel Xeon).", "r²SCAN+rVV10 single point of a slab in our DFT code, 3 runs (42 to 84 atoms): 29 to 321 s each on 16 vCPUs (AMD EPYC, Intel Xeon)."]}